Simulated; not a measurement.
{"step": "Al(Me-amd)(CH3)* → Al(Me-amd)* + CH3*", "abbreviations": {"Me-amd": "N,N'-dimethylacetamidinate, C4H9N2"}, "face": "θ-CuAl₂(001)", "method": "r²SCAN+rVV10 single points in two plane-wave PAW programs, our DFT code and VASP 6.6.1 (at 600 eV, mostly on its GW or hard potentials, with real-space projectors and from a rough start in RPBE), on a saddle and the minima on its two sides, as rev-vdW-DF2 made them from a learned potential's path. They share the slab of 88 atoms, the k-mesh and the smearing. Both values are without spin, so that they can be compared. rev-vdW-DF2 found no moment at the saddle, though r²SCAN may have a lower, magnetic state. The minima needn't be the lowest states of the reactants and products, and a star marks what is adsorbed. This tests the programs, and says nothing of the functional's own error.", "bonded": {"before": "Al to 4 Al and 1 Cu; N to 1 Al", "top": "Al to 4 Al and 1 Cu; C to 1 Al", "after": "Al to 4 Al and 1 Cu; C to 1 Al"}, "top_above_the_minimum_before_it_eV": {"our DFT code": 0.513, "VASP": 0.514, "difference": "0.001 eV, 0.2% of their mean size"}, "top_above_the_minimum_after_it_eV": {"our DFT code": 0.068, "VASP": 0.063, "difference": "0.005 eV, of values near zero"}, "run_times": ["r²SCAN+rVV10 single point on a slab in our DFT code, with a search for lower electronic states, 3 runs (108 atoms): 218 to 410 s each on 16 vCPUs (AMD EPYC)."]}